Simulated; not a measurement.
{"material": "Pm-3m ScAl₃(111) on C2/c Ta₂O₅(100)", "family": "metals on semiconductors and insulators", "design": {"substrate": "Ta2O5", "film": "ScAl3", "fit": 1}, "method": "One abrupt interface between two stoichiometric slabs in vacuum, at 0 K, with the film strained to the substrate. Indices are on the axes of each space group's standard setting. Each crystal was relaxed beforehand in r²SCAN+rVV10 in VASP. The learned potential PET-MAD ranked its faces and endings, and with D3 chose the arrangement, and but for magnetic metals and some other magnets set the film's thinning and inner displacements and each slab's far face, which DFT holds as they are. r²SCAN+rVV10 in our DFT code (PAW, 480 eV, dipole correction) relaxed up to 6 Å on each side of the interface, and the same atoms of each slab alone, for up to three pairs of endings. The values are those of the pair with the highest work of separation less the cost of its two cuts, which is the potential's less what the bare slabs gain in DFT. Band edges are those of the unstrained bulk crystals in HSE06, plus any spin–orbit shift from r²SCAN in VASP, lined up by the atoms' potentials in each slab's middle, and followed to the interface along any field there.", "check_against_measurements": {"summary": "The barriers were compared with published measurements on 249 pairs, whatever face was measured and with a pair's two barriers related by its measured gap, and were 0.45 eV off for electrons and 0.53 for holes (root mean square), with the largest misses on wide gaps. Their differences between two substrates under one metal beat predicting none, though for electrons only narrowly without the gaps of over 5 eV, but those between two metals on one substrate didn't: they were 0.44 eV off against 0.38, though 70% of those measured at 0.2 eV or more had the right sign. The works were compared with those of 62 pairs, mostly from liquid drops on ceramics or glass and then raised by 28% (the median by which the solid metals' calculated surface energies exceed their liquids' measured surface tensions), and were 0.76 J/m² too high on average, most of all on nitrides, SiC and diamond, and their differences were worse than predicting none (1.04 against 0.54 J/m²). The dipole is unchecked. Where two metals' barriers were calculated to differ by 0.65 eV or more, the measured difference was typically a third of that, so a ranking of metals is the calculation's, and may not hold in real contacts. The 25 electron barriers that were calculated at 0.6 eV or less, with 1.5 eV or more for holes, were 0.5 eV too low on average. About a fifth of the library was added after this comparison: most of its magnets, ordered alloys and semimetals, every crystal of over 24 atoms, and those with Pr, Nd or a noble gas. Eleven electron barriers with those metals, seven of them Cr's, were then 0.77 eV off, or 0.43 without Cr on BN, which was 2.2 eV too low. Three more were stopped unfinished.", "properties": {"electron barrier": {"bar": "missed, with an error in a change of substrate of 0.63 eV, against a bar of 0.40 and 1.31 for predicting no change", "least_change_taken_as_resolved": "0.65 eV"}, "hole barrier": {"bar": "missed, with an error in a change of substrate of 0.80 eV, against a bar of 0.40 and 1.71 for predicting no change", "least_change_taken_as_resolved": "0.8 eV"}}, "failed": {"a barrier's change between two metals on one substrate": "an error of 0.44 eV, against a bar of 0.40 and 0.38 for predicting no change", "work of separation": "an error in a change of 1.04 J/m², against a bar of 0.45 and 0.54 for predicting no change"}}, "known_limit": "Against measurements of liquid metals on crystals with a gap, this method's works of separation did worse than predicting no change. They are those of ideal, clean faces, and can be many times the measured ones, above all on diamond, SiC and nitrides. Our DFT code often warns that a k-mesh, which is shifted off Γ, lacks the crystal's symmetry. For 107 bulk crystals with that warning, the HSE06 gaps were within 0.1 eV of VASP's. Its effect on the slabs is untested.", "warnings": ["This is the B form of Ta₂O₅, which is made under pressure, and not the form of usual films.", "Nothing tests how far the two crystals would react in time, or whether this interface could be grown. Other faces, endings or oxygen contents can give very different values."], "caution": "Some of these results are doubtful; see the notes after them.", "substrate": {"formula": "Ta2O5", "space_group": "C2/c", "lattice_lengths_A": [12.798, 4.838, 5.511], "face": "(100)", "cells_in_the_ending": 1, "outer_planes_before_relaxing": "O₂, Ta₂ at 0.8 Å, O₂ at 1.2 Å, O₂ at 2.5 Å", "on_the_relaxed_bare_face": "each element's outermost atom lies at a depth of 0.0 Å for O and 0.8 Å for Ta", "hse06_gap_eV": 4.69, "r2scan_rvv10_gap_without_spin_orbit_coupling_eV": 3.68, "spin_orbit_coupling_included": true, "bare_ionisation_energy_eV": 8.86, "bare_electron_affinity_eV": 4.17}, "film": {"formula": "ScAl3", "space_group": "Pm-3m", "lattice_lengths_A": [4.079, 4.079, 4.079], "face": "(111)", "cells_in_the_ending": 1, "outer_planes_before_relaxing": "ScAl₃, ScAl₃ at 2.4 Å", "on_the_relaxed_bare_face": "each element's outermost atom lies at a depth of 0.0 Å for Al and 0.2 Å for Sc", "note": "The lattice lengths are the unstrained crystal's, and the bare levels the strained film's.", "bare_work_function_eV": 4.46}, "fit": "2 cells of ScAl₃(111) on 2 of Ta₂O₅(100), with [10-1] along [001], in 53.3 Å² and 124 atoms; the film is strained by −3.2% and −4.5% in the plane and +1.6% along its normal", "values": {"electron_barrier_eV": 0.35, "hole_barrier_eV": 4.34, "work_of_separation_J_per_m2": 1.36, "shortest_distance_across_A": 1.86, "interface_dipole_eV": -0.06}, "standard_errors": {"electron_barrier_eV": 0.2, "hole_barrier_eV": 0.2, "interface_dipole_eV": 0.2}, "definitions": {"electron_barrier_eV": "The substrate's conduction edge less the Fermi level.", "hole_barrier_eV": "The Fermi level less the substrate's valence edge.", "work_of_separation_J_per_m2": "The energy to part the interface into two relaxed slabs, with the film still strained.", "shortest_distance_across_A": "The shortest distance between an atom of the substrate and one of the film.", "interface_dipole_eV": "How far joining raises the film's levels against the substrate's, from where a common vacuum level puts them.", "standard_errors": "Rough allowances for tied endings, a field in a slab, charge in r²SCAN's bands or a semimetal's gap on the k-mesh. They aren't statistical, and leave out the method's own error."}, "search": ["the learned potential PET-MAD, with D3's dispersion, relaxed 32 placings, and has a work of separation of 1.54 J/m² for this one", "Ta₂O₅ ends, before relaxing and in one cell of its face, in O₂, Ta₂ at 0.8 Å, O₂ at 1.2 Å, O₂ at 2.5 Å", "ScAl₃ ends, before relaxing and in one cell of its face, in ScAl₃, ScAl₃ at 2.4 Å"], "other_endings": [], "bonding": "shortest distance across 1.86 Å (Al–O, the film's atom first); contacts within 1.17 times their covalent radii and 0.7 Å of both atoms' shortest: Al–O 3.8 per nm² at 1.86–1.87 Å, Sc–O 3.8 per nm² at 2.09 Å, Al–Ta 7.5 per nm² at 3.19–3.31 Å", "structure": {"cell_A": [[0.0, 5.511, 0.0], [-9.676, 0.0, 0.0], [0.0, 0.0, 43.2]], "symbols": "O O Ta Ta O O O O O O Ta Ta O O O O Ta Ta O O O O O O Ta Ta O O O O Ta Ta O O O O O O Ta Ta O O O O Ta Ta O O O O O O Ta Ta O O O O Ta Ta O O O O O O Ta Ta O O O O Ta Ta O O O O O O Ta Ta O O Sc Al Al Al Sc Al Al Al Sc Al Al Al Sc Al Al Al Sc Al Al Al Sc Al Al Al Sc Al Al Al Sc Al Al Al Sc Al Al Al Sc Al Al Al", "substrate_atoms": 84, "positions_from_the_learned_potential_A": [[-4.7, 5.14, 6.9], [-0.15, 2.39, 6.9], [-3.76, 3.65, 7.71], [-1.08, 0.89, 7.71], [-2.57, 2.12, 7.72], [-2.28, 4.88, 7.71], [-0.5, 0.99, 9.5], [-4.35, 3.74, 9.51], [-2.14, 2.86, 10.84], [-2.7, 0.11, 10.84], [-1.19, 1.34, 11.24], [-3.64, 4.09, 11.24], [-0.35, 5.05, 12.05], [-4.49, 2.29, 12.05], [-2.07, 1.22, 13.16], [-2.77, 3.98, 13.16], [-1.23, 4.94, 13.97], [-3.61, 2.19, 13.97], [-0.27, 3.41, 14.36], [-4.56, 0.66, 14.36], [-2.88, 2.55, 15.7], [-1.96, 5.3, 15.7], [-4.56, 4.44, 17.05], [-0.27, 1.68, 17.05], [-3.61, 2.91, 17.43], [-1.23, 0.15, 17.43], [-2.77, 1.12, 18.25], [-2.07, 3.88, 18.25], [-4.49, 2.8, 19.38], [-0.35, 0.04, 19.38], [-3.63, 0.98, 20.13], [-1.21, 3.74, 20.13], [-2.69, 4.98, 20.58], [-2.15, 2.23, 20.58], [-0.46, 4.11, 21.91], [-4.39, 1.36, 21.9], [-2.29, 0.25, 23.48], [-2.55, 3.0, 23.48], [-1.14, 4.27, 23.64], [-3.71, 1.51, 23.62], [-0.13, 2.75, 24.58], [-4.72, 0.01, 24.57], [-9.54, 5.14, 6.9], [-4.99, 2.39, 6.9], [-8.6, 3.65, 7.71], [-5.92, 0.89, 7.71], [-7.41, 2.12, 7.72], [-7.12, 4.88, 7.71], [-5.33, 0.99, 9.5], [-9.18, 3.74, 9.51], [-6.98, 2.86, 10.84], [-7.54, 0.11, 10.84], [-6.03, 1.34, 11.24], [-8.48, 4.09, 11.24], [-5.19, 5.05, 12.05], [-9.33, 2.29, 12.05], [-6.91, 1.22, 13.16], [-7.6, 3.98, 13.16], [-6.07, 4.94, 13.97], [-8.44, 2.19, 13.97], [-5.11, 3.41, 14.36], [-9.4, 0.66, 14.36], [-7.72, 2.55, 15.7], [-6.8, 5.3, 15.7], [-9.4, 4.44, 17.05], [-5.11, 1.68, 17.05], [-8.44, 2.91, 17.43], [-6.07, 0.15, 17.43], [-7.6, 1.12, 18.25], [-6.91, 3.88, 18.25], [-9.33, 2.8, 19.38], [-5.19, 0.04, 19.38], [-8.47, 0.98, 20.12], [-6.05, 3.74, 20.13], [-7.53, 4.98, 20.59], [-6.98, 2.23, 20.59], [-5.29, 4.12, 21.9], [-9.23, 1.36, 21.9], [-7.07, 0.32, 23.48], [-7.44, 3.08, 23.47], [-5.98, 4.27, 23.62], [-8.54, 1.51, 23.61], [-4.97, 2.77, 24.49], [-9.52, 0.01, 24.5], [-1.52, 2.85, 36.17], [-3.93, 1.46, 36.3], [-1.54, 0.09, 36.28], [-3.93, 4.23, 36.3], [-4.75, 2.85, 33.78], [-2.33, 4.23, 33.84], [-4.74, 0.09, 33.84], [-2.33, 1.47, 33.84], [-3.14, 0.09, 31.44], [-0.72, 1.47, 31.44], [-3.14, 2.85, 31.44], [-0.72, 4.23, 31.44], [-1.5, 2.84, 29.1], [-3.93, 1.48, 29.03], [-1.52, 0.08, 29.03], [-3.93, 4.23, 29.03], [-4.79, 2.86, 26.6], [-2.35, 4.26, 26.73], [-4.75, 0.1, 26.46], [-2.39, 1.48, 26.73], [-6.36, 0.09, 36.17], [-8.77, 4.22, 36.3], [-6.37, 2.85, 36.28], [-8.77, 1.48, 36.3], [-9.59, 0.09, 33.78], [-7.17, 1.47, 33.84], [-9.58, 2.85, 33.84], [-7.17, 4.22, 33.84], [-7.97, 2.85, 31.44], [-5.56, 4.23, 31.44], [-7.98, 0.09, 31.44], [-5.55, 1.47, 31.44], [-6.34, 0.1, 29.1], [-8.77, 4.22, 29.04], [-6.36, 2.86, 29.03], [-8.77, 1.47, 29.03], [-9.61, 0.09, 26.61], [-7.22, 1.48, 26.74], [-9.62, 2.85, 26.46], [-7.21, 4.2, 26.73]], "relaxed_positions_A": [[-4.7, 5.14, 6.9], [-0.15, 2.39, 6.9], [-3.76, 3.65, 7.71], [-1.08, 0.89, 7.71], [-2.57, 2.12, 7.72], [-2.28, 4.88, 7.71], [-0.5, 0.99, 9.5], [-4.35, 3.74, 9.51], [-2.14, 2.86, 10.84], [-2.7, 0.11, 10.84], [-1.19, 1.34, 11.24], [-3.64, 4.09, 11.24], [-0.35, 5.05, 12.05], [-4.49, 2.29, 12.05], [-2.07, 1.22, 13.16], [-2.77, 3.98, 13.16], [-1.23, 4.94, 13.97], [-3.61, 2.19, 13.97], [-0.27, 3.41, 14.36], [-4.56, 0.66, 14.36], [-2.88, 2.55, 15.7], [-1.96, 5.3, 15.7], [-4.56, 4.44, 17.05], [-0.27, 1.68, 17.05], [-3.61, 2.91, 17.43], [-1.23, 0.15, 17.43], [-2.77, 1.12, 18.25], [-2.07, 3.88, 18.25], [-4.49, 2.81, 19.36], [-0.35, 0.05, 19.36], [-3.64, 1.02, 20.16], [-1.19, 3.78, 20.18], [-2.68, 5.01, 20.57], [-2.16, 2.26, 20.57], [-0.44, 4.09, 21.92], [-4.42, 1.33, 21.89], [-2.27, 0.29, 23.47], [-2.6, 3.05, 23.41], [-1.17, 4.29, 23.67], [-3.7, 1.54, 23.63], [-0.18, 2.73, 24.54], [-4.72, 0.03, 24.53], [-9.54, 5.14, 6.9], [-4.99, 2.39, 6.9], [-8.6, 3.65, 7.71], [-5.92, 0.89, 7.71], [-7.41, 2.12, 7.72], [-7.12, 4.88, 7.71], [-5.33, 0.99, 9.5], [-9.18, 3.74, 9.51], [-6.98, 2.86, 10.84], [-7.54, 0.11, 10.84], [-6.03, 1.34, 11.24], [-8.48, 4.09, 11.24], [-5.19, 5.05, 12.05], [-9.33, 2.29, 12.05], [-6.91, 1.22, 13.16], [-7.6, 3.98, 13.16], [-6.07, 4.94, 13.97], [-8.44, 2.19, 13.97], [-5.11, 3.41, 14.36], [-9.4, 0.66, 14.36], [-7.72, 2.55, 15.7], [-6.8, 5.3, 15.7], [-9.4, 4.44, 17.05], [-5.11, 1.68, 17.05], [-8.44, 2.91, 17.43], [-6.07, 0.15, 17.43], [-7.6, 1.12, 18.25], [-6.91, 3.88, 18.25], [-9.33, 2.81, 19.35], [-5.18, 0.05, 19.36], [-8.48, 1.02, 20.16], [-6.03, 3.78, 20.17], [-7.52, 5.02, 20.57], [-7.0, 2.26, 20.57], [-5.29, 4.1, 21.92], [-9.25, 1.36, 21.89], [-7.07, 0.34, 23.44], [-7.48, 3.1, 23.48], [-6.02, 4.27, 23.66], [-8.53, 1.51, 23.62], [-4.99, 2.76, 24.46], [-9.51, 0.0, 24.46], [-1.5, 2.86, 36.12], [-3.91, 1.47, 36.25], [-1.51, 0.1, 36.23], [-3.91, 4.25, 36.25], [-4.73, 2.86, 33.73], [-2.31, 4.24, 33.79], [-4.72, 0.1, 33.8], [-2.31, 1.48, 33.8], [-3.11, 0.1, 31.39], [-0.69, 1.48, 31.39], [-3.12, 2.86, 31.39], [-0.69, 4.24, 31.39], [-1.49, 2.84, 29.01], [-3.93, 1.49, 29.0], [-1.51, 0.08, 28.99], [-3.92, 4.24, 28.99], [-4.81, 2.84, 26.54], [-2.35, 4.25, 26.63], [-4.75, 0.07, 26.39], [-2.43, 1.46, 26.67], [-6.34, 0.1, 36.12], [-8.75, 4.23, 36.25], [-6.35, 2.86, 36.23], [-8.75, 1.49, 36.25], [-9.56, 0.1, 33.73], [-7.15, 1.49, 33.79], [-9.55, 2.86, 33.8], [-7.15, 4.23, 33.8], [-7.95, 2.86, 31.39], [-5.53, 4.24, 31.39], [-7.95, 0.1, 31.39], [-5.53, 1.48, 31.39], [-6.33, 0.12, 29.02], [-8.76, 4.23, 29.0], [-6.35, 2.88, 28.99], [-8.77, 1.48, 29.0], [-9.62, 0.1, 26.55], [-7.26, 1.51, 26.68], [-9.62, 2.87, 26.39], [-7.2, 4.22, 26.64]], "largest_force_eV_per_A": 0.071}, "notes_on_the_results": {"warnings": ["The Fermi level has reached r²SCAN's own conduction band, whose carriers hold it back, so the barriers are less sure. The edges are read just behind the relaxed atoms."]}, "run_times": ["structure search with the learned potential PET-MAD and D3 (124 atoms): 352 s on 16 vCPUs (AMD EPYC).", "r²SCAN+rVV10 potentials and edges of a bulk crystal in our DFT code (14 atoms): 9 s on 16 vCPUs (Intel Xeon).", "HSE06 band edges of a bulk crystal in our DFT code (14 atoms): 10 s on 16 vCPUs (AMD EPYC).", "r²SCAN+rVV10 relaxation of a slab in our DFT code, 3 runs (40 to 124 atoms): 47 to 360 s each on 16 vCPUs (AMD EPYC).", "r²SCAN+rVV10 single point of a slab in our DFT code, 3 runs (40 to 124 atoms): 20 to 144 s each on 16 vCPUs (AMD EPYC)."]}